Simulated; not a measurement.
{"formula": "InW4Se8", "space_group": "F-43m", "property": "orbital make-up of the electronic states", "method": {"name": "r²SCAN, with Löwdin's projections of the states", "program": "our DFT code", "known_error": "In our tests on 61 crystals, our DFT code and VASP agreed within 0.05 eV on a centre and 1 point on a share nine times in ten, but another choice of orbitals often changes a share by 10 to 60% of itself, and typically moves a centre by 0.1 eV, or by 0.3 for an early metal's d and 0.7 for a metal's p."}, "notes": ["Our DFT code projects the states on free atoms' orbitals, made orthogonal by Löwdin's method, and our own script averages over energy, so counts and shares are approximate.", "A shell's centre is the mean energy of the middle 80% of its filled states, over all its element's atoms, and its marks are the means around their 10% and 90% points. Its count includes its share of the bonds, so a formally empty shell has one too.", "Energies are from the valence-band top, and states are counted down to −17 eV. A shell may have gaps between its marks, so its centre is a mean and needn't be a level. Weight in a distant band can pull a mark far out, and the centre too.", "The shares of the highest filled and the lowest empty state are means over any states that are degenerate with them. Those within 0.3 eV can differ, since a flatter band nearby can outweigh that state.", "The rest of the states lies in shells that aren't named, such as most elements' outer s, or in no orbital, as between the atoms. Most metals' empty p shells aren't projected on, so their neighbours' counts and shares take in part of that weight.", "These states are calculated without spin–orbit coupling, which would split In 5p, Se 4p and W 5d.", "The remaining notes are on the crystal's structure and ground state.", "With spin–orbit coupling a gap in r²SCAN is usually too narrow, so it needn't be nearer the real one than the gap without.", "r²SCAN can choose the wrong magnetic order, or give one to a crystal that really has none."], "caution": "The crystal's structure or ground state is in some doubt; see the notes after the results.", "values": {"filled_shells": {"In 5s": {"electrons_per_atom": 1.0, "centre_eV": -7.1, "lower_mark_eV": -14.0, "upper_mark_eV": -3.2}, "In 5p": {"electrons_per_atom": 1.6, "centre_eV": null, "lower_mark_eV": null, "upper_mark_eV": -1.5}, "W 5d": {"electrons_per_atom": 5.0, "centre_eV": -2.69, "lower_mark_eV": -7.2, "upper_mark_eV": -0.2}, "Se 4p": {"electrons_per_atom": 4.4, "centre_eV": -3.74, "lower_mark_eV": -6.1, "upper_mark_eV": -1.7}}, "shares_within_0.3_eV_of_the_valence_band_top_percent": {"W 5d": 80, "Se 4p": 15, "In 5p": 1, "the rest": 5}, "shares_within_0.3_eV_of_the_conduction_band_bottom_percent": {"W 5d": 81, "Se 4p": 13, "In 5p": 1, "the rest": 5}, "shares_of_the_highest_filled_state_percent": {"W 5d": 82, "Se 4p": 13, "In 5p": 1, "the rest": 4}, "shares_of_the_lowest_empty_state_percent": {"W 5d": 75, "Se 4p": 14, "In 5p": 1, "the rest": 11}, "other_spins_edge_below_the_valence_band_top_eV": 0.09, "other_spins_edge_above_the_conduction_band_bottom_eV": 0.75, "top_and_bottom_have_opposite_spins": true}, "structure": {"cell": {"a": 10.37}, "sites": [["In", "4a", 0, 0, 0], ["W", "16e", 0.4015, 0.4015, 0.4015], ["Se", "16e", 0.1413, 0.1413, 0.1413], ["Se", "16e", 0.6349, 0.6349, 0.6349]], "relaxed_in": "r²SCAN", "starting_structure": "a guess, made by putting other elements into a known structure and scaling its cell"}, "ground_state": {"method": "r²SCAN", "program": "our DFT code", "energy_above_hull_meV_per_atom": 100, "magnetic_order": "ferromagnetic", "kind_of_order_is_decided_in_this_method": false}, "notes_on_the_results": {"notes": ["Part of In 5p lies far down, among the s bands, which pull its lower mark down to −14.1 eV, and can pull its centre too, which comes out at −6.52 eV, so neither is given as a value.", "The remaining notes are on the crystal's structure and ground state.", "The magnetic order is undecided, since the lowest states are too close to rank with confidence.", "A distortion to a lower symmetry strains the crystal by up to 1.4% and shifts atoms by up to 0.07 Å, which is averaged out in the structure that is given.", "In r²SCAN, a gap as narrow as this crystal's is often half the real one, or less."]}, "run_times": {"this_property": ["Our DFT code, r²SCAN single point with density of states (13 atoms, 5×5×5 k-mesh, 9×9×9 k-mesh for the density of states, spin-polarised): 1.7 min on 16 vCPUs (Intel Xeon)."]}}